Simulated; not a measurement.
{"formula": "Ra2GdAg5S6", "space_group": "C2/m", "property": "Bader charges", "method": {"name": "r²SCAN, with Bader's analysis of the density", "program": "our DFT code", "known_error": "In our tests on over 100 crystals, our DFT code's and VASP's mean charges of an element differed by 0.01 e in the median, and by about 0.3 e at most, in perchlorates, where our DFT code's match a calculation with all the electrons."}, "notes": ["Sites are numbered by element in the order of the structure's list, and are given only where an element's atoms differ by 0.05 e or more.", "A Bader charge is not an oxidation state: in a salt it's usually smaller, and in an alloy it also counts how the atoms share the space.", "Our own script averages the atoms' charges, and gives any maximum of the density on a bond between two like atoms of a non-metal or metalloid to those atoms.", "The values leave out spin–orbit coupling.", "The remaining notes are on the crystal's structure and ground state.", "Nearly all the compounds of Ra from which the hull is built are copies of like elements' compounds, so a missing competing phase is likelier than usual.", "The gap in r²SCAN is typically 20 to 30% too narrow, by our tests.", "r²SCAN can choose the wrong magnetic order, or give one to a crystal that really has none."], "values": {"mean_charges_e": {"Ag": 0.33, "Ra": 1.52, "Gd": 1.94, "S": -1.11}, "charges_of_unlike_sites_e": {"Ag1": 0.29, "Ag2": 0.32, "Ag3": 0.37, "S1": -1.3, "S2": -0.93, "S3": -1.1}, "mean_basin_volumes_Å3": {"Ag": 20.1, "Ra": 29.7, "Gd": 17.0, "S": 26.8}}, "structure": {"cell": {"a": 14.159, "b": 4.266, "c": 11.206, "beta": 94.17}, "sites": [["Ag", "2a", 0, 0, 0], ["Ag", "4i", 0.0219, 0, 0.2528], ["Ag", "4i", 0.3614, 0, 0.0412], ["Ra", "4i", 0.2514, 0, 0.7091], ["Gd", "2d", 0, 0.5, 0.5], ["S", "4i", 0.1244, 0, 0.4524], ["S", "4i", 0.1582, 0, 0.0927], ["S", "4i", 0.4193, 0, 0.2641]], "relaxed_in": "r²SCAN", "starting_structure": "a guess, made by putting other elements into another crystal's structure, with its cell estimated from like compounds, by learned potentials and a fit to DFT's volumes"}, "ground_state": {"method": "r²SCAN", "program": "our DFT code", "energy_above_hull_meV_per_atom": 0, "magnetic_order": "antiferromagnetic"}, "run_times": {"this_property": ["Our DFT code, r²SCAN single point with Bader charges (28 atoms, 72 k-points, spin-polarised): 4.3 min on 16 vCPUs (Intel Xeon)."]}}